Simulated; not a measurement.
{"title": "Diffusion of In through HfN, as an interstitial", "series": ["Guests in HfN, between the sites", "In in conducting nitrides, between the sites"], "method": "Plane-wave PAW DFT in our DFT code, in a neutral periodic cell of the ideal crystal, of fixed size, at 0 K, with no zero-point energy or spin–orbit coupling. The learned potentials PET-MAD-S 1.6 and PET-OMat-S 1.0 proposed starting structures, and give none of the values. r²SCAN relaxed them with quicker settings: a 2×2×2 k-mesh, a smearing of 0.2 eV, coarser grids, larger cores for a host's late metals, and plane waves that fade out around 390 eV. r²SCAN's energies are single points at those structures, on a 6×6×6 mesh (interpolated from a coarser one) with that cutoff at 510 eV and a search for lower electronic and magnetic states, and are extrapolated from a smearing of 0.1 eV to none. PBEsol, RPBE and optB86b-vdW gave single points on the coarse mesh, with spin only where r²SCAN has moments and with those structures stretched to each one's own lattice, and take r²SCAN's correction for the mesh.", "search": "As the barrier was high, each potential led a search of its own. In the one that is kept, the potential found 11 forms and tried 68 paths between them. Over both, r²SCAN made 39 relaxations, screened the saddles that could matter by single points, and made 24 climbing-image elastic bands, from bent starts. No saddle's vibrations were calculated. The search lets the guest push out a host atom that stays near, but adds no other defect to the ideal crystal. This is diffusion through the perfect lattice, while in a real film grain boundaries are often much faster.", "definitions": "The migration barrier is the highest saddle of the lowest path found on which the guest can travel without end, over the defect's lowest form. The highest saddle over the guest's own element is the solution energy plus the barrier. The guest comes from body-centred tetragonal In. A relaxation volume is by how much the defect would swell a free crystal, and directions are on the conventional cell's three axes.", "known_errors": "Interstitials' barriers in compounds haven't been checked against measurements. In tests, a final mesh 1.6 times as dense moved 9 barriers by 0.01 eV on average (0.4% of their size, and 0.03 eV at most), and 21 vacancies' formation energies by 0.03 eV on average (1.4% of their size, and 0.13 eV at most). Cells of twice the size moved 14 barriers by 0.09 eV on average (3.0% of their size, and 0.39 eV at most), and 12 vacancies' formation energies by 0.07 eV on average (2.3% of their size, and 0.29 eV at most). VASP in our DFT code's place moved 7 barriers by 0.01 eV on average (0.3% of their size, and 0.02 eV at most), and 4 vacancies' formation energies by 0.01 eV on average (0.3% of their size, and 0.02 eV at most). The search can miss a lower path or form. Of 53 routes that a test searched again, twice as hard and with other potentials, 4 ended with a saddle or a resting form over 0.1 eV lower, and 2 with one that much higher, by up to 23% of the barrier. ", "host": {"name": "HfN", "structure": "rock salt", "space_group": "Fm-3m (225)", "r²SCAN lattice constants, Å": [4.526, 4.526, 4.526], "r²SCAN bulk modulus, GPa": 282, "supercell": "128 sites, at least 12.8 Å from their images", "formation energy, eV per atom": {"r²SCAN": -1.88, "PBEsol": -1.88, "RPBE": -1.46, "optB86b-vdW": -1.88}, "r²SCAN mean Bader charges, e": {"Hf": 2.02, "N": -2.02}, "r²SCAN chemical potentials, in eV from the pure elements'": {"Hf-rich (where N vacancies cost nothing)": {"Hf": -0.43, "N": -3.33}, "N-rich (where Hf vacancies cost nothing)": {"Hf": -1.31, "N": -2.44}}}, "values": {"migration barrier, eV": {"r²SCAN": 3.29, "PBEsol": 3.16, "RPBE": 3.06, "optB86b-vdW": 3.15}, "solution energy, eV": {"r²SCAN": 13.03, "PBEsol": 13.06, "RPBE": 12.5, "optB86b-vdW": 12.88}, "highest saddle over the guest's own element, eV": {"r²SCAN": 16.32, "PBEsol": 16.22, "RPBE": 15.57, "optB86b-vdW": 16.03}, "directions": "That barrier is for travel in all three dimensions.", "with the guest never resting on a host atom's site": {"lowest such form over the lowest of all, eV": {"r²SCAN": 2.81, "PBEsol": 2.94, "RPBE": 2.7, "optB86b-vdW": 2.83}, "migration barrier from that form, eV": {"r²SCAN": 0.48, "PBEsol": 0.26, "RPBE": 0.37, "optB86b-vdW": 0.32}}, "agreement": "r²SCAN, PBEsol, RPBE and optB86b-vdW put the migration barrier from 3.06 to 3.29 eV, a spread of 7% of r²SCAN's value."}, "rates": {"about": "Each is log₁₀ of a rate in s⁻¹, as ν exp(−E/kT) with that functional's energy. ν is 3 THz, the frequency in a sine-shaped well of the limiting hop's r²SCAN height, length and mass. That leaves out the entropy and the number of equivalent hops, which can add two or more decades, and an error of 0.1 eV is 0.75 decades at 400 °C.", "one interstitial's passages over the highest saddle": {"100 °C": {"r²SCAN": -32.0, "PBEsol": -30.3, "RPBE": -28.9, "optB86b-vdW": -30.1}, "400 °C": {"r²SCAN": -12.2, "PBEsol": -11.2, "RPBE": -10.5, "optB86b-vdW": -11.1}, "800 °C": {"r²SCAN": -3.0, "PBEsol": -2.4, "RPBE": -1.9, "optB86b-vdW": -2.3}}}, "the lowest form, in r²SCAN": {"form": "The guest is on a site of N, 0.2 Å from its centre. An atom of N (2.0 Å from the guest) lies off the sites, 2.02 Å from an atom of Hf.", "guest's nearest atoms' distances, Å": {"N": [2.02], "Hf": [2.48, 2.48, 2.48, 2.6, 2.6, 2.6]}, "guest's Bader charge, e": -0.82, "guest's Bader volume, Å³": 18.3, "guest's moment, μB": 0.0, "relaxation volume, Å³": 31.5, "atoms around the guest (x y z from it, Å)": "N 1.17 1.17 -1.16; Hf 0.15 0.15 2.47; Hf 0.16 -2.47 -0.16; Hf -2.47 0.16 -0.16; Hf 0.11 0.11 -2.59; Hf 2.59 0.12 -0.10; Hf 0.12 2.59 -0.10; N -2.18 -2.18 -0.12; N -2.19 0.12 2.18; N 0.12 -2.19 2.18; N 0.13 -2.18 -2.44; N -2.18 0.13 -2.44; N -2.18 2.44 -0.12; N 2.44 -2.18 -0.12; N 0.12 2.44 2.19; N 2.44 0.12 2.19"}, "the highest saddle, in r²SCAN": {"on a hop in which": "the guest moves 0.96 Å and an atom of Hf moves 0.86 Å", "guest's nearest atoms' distances, Å": {"N": [2.1, 2.11, 2.36, 2.68], "Hf": [2.37, 2.44, 2.67, 2.69]}, "guest's Bader charge, e": 0.42, "guest's Bader volume, Å³": 13.8, "guest's moment, μB": 0.0, "relaxation volume, Å³": 33.4, "atoms around the guest (x y z from it, Å)": "N -0.33 -1.68 -1.23; N -0.30 1.25 1.68; N 1.85 1.05 -1.02; Hf -0.69 1.62 -1.59; Hf -0.43 -1.68 1.71; Hf 2.03 -1.40 -1.03; N 1.88 -1.33 1.35; Hf 2.02 1.06 1.42; Hf -2.57 -1.22 -0.97; Hf -2.57 0.98 1.24; N -2.72 1.13 -1.10; N -2.61 -1.33 1.35"}, "path": {"about": "Energies here are r²SCAN's with the quicker settings, over form A, which is the lowest with the final ones. These hops can be repeated without end, and each round advances the guest by 1.6 Å along [1 0 -1] on average.", "forms": {"A": {"energy, eV": 0.0, "form": "The guest is on a site of N, 0.2 Å from its centre. An atom of N (2.0 Å from the guest) lies off the sites, 2.02 Å from an atom of Hf."}, "B": {"energy, eV": 2.87, "form": "The guest lies off the sites, 1.02 Å from the nearest. Empty or shared site: Hf (1.0 Å from the guest). An atom of Hf (2.4 Å from the guest) lies off the sites, 2.03 Å from an atom of N."}, "C": {"energy, eV": 3.26, "form": "The guest lies off the sites, 1.6 Å from the nearest. Empty or shared sites: Hf (1.6 Å from the guest), Hf (1.6 Å from the guest). An atom of Hf (2.4 Å from the guest) lies off the sites, 2.04 Å from an atom of N. An atom of Hf (2.4 Å from the guest) lies off the sites, 2.04 Å from an atom of N."}}, "hops": [{"from": "B", "to": "C", "in which": "the guest moves 0.96 Å and an atom of Hf moves 0.86 Å", "top, eV": 3.3}, {"from": "C", "to": "B", "in which": "the guest moves 0.96 Å and an atom of Hf moves 0.86 Å", "top, eV": 3.3}]}, "run_times": ["r²SCAN relaxation of the perfect supercell, in our DFT code (128 atoms): 129 s on 16 vCPUs (AMD EPYC).", "r²SCAN single points at the full cutoff, on the fine mesh with a search for lower electronic states, and on the coarse mesh, in our DFT code, 5 runs (128 to 129 atoms): 49 to 66 s each on one H100.", "single points in PBEsol, RPBE, optB86b-vdW, in our DFT code (128 atoms): 206 s on 8 vCPUs (AMD EPYC).", "relaxations of a reference crystal or molecule in each functional, in our DFT code, 8 runs (2 atoms): 8 to 22 s each on 8 vCPUs (AMD EPYC).", "a search for forms and paths with the learned potential PET-OMat-S 1.0, which only proposes structures (129 atoms): 1,137 s on 8 vCPUs (AMD EPYC).", "a stretch of the search for the lowest path, which is many r²SCAN relaxations and elastic bands, in our DFT code, 8 runs (129 atoms): 1,978 to 5,995 s each on 16 vCPUs (AMD EPYC, Intel Xeon).", "a search for forms and paths with the learned potential PET-MAD-S 1.6, which only proposes structures (129 atoms): 3,183 s on 8 vCPUs (AMD EPYC).", "a stretch of the search for the lowest path, which is many r²SCAN relaxations and elastic bands, in our DFT code (129 atoms): 274 s on one H100.", "single points in PBEsol, RPBE, optB86b-vdW, in our DFT code (129 atoms): 29 s on one H100."]}